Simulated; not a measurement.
{"formula": "Y2WC2", "space_group": "P4_2/mnm", "property": "electric field gradients and quadrupole couplings", "method": {"name": "r²SCAN", "program": "dft", "known_error": "In our tests on 74 crystals, 83 quadrupole couplings of various elements lay typically 10% from the measured ones, and within 25% four times in five, though small ones can be far off."}, "notes": ["The gradients are for atoms at rest. Vzz is the tensor's principal value of largest size. A site's number counts its element's sites in the structure's order.", "Spin–orbit coupling is left out, which can move the gradients at and beside W. In our tests it moved some heavy elements' by next to nothing, and Bi's in Bi₂Se₃ by over half.", "We haven't compared a gradient at W with measurement, so the known error doesn't cover it."], "caution": "Some of these results are doubtful; see the notes after them.", "values": {"sites": {"Y": {"Vzz_1e21_V_per_m2": -13.2, "asymmetry": 0.0}, "W": {"Vzz_1e21_V_per_m2": -23.2, "asymmetry": 0.08}, "C1": {"Vzz_1e21_V_per_m2": -3.21, "asymmetry": 0.61, "Vzz_axis": "at right angles to c"}, "C2": {"Vzz_1e21_V_per_m2": -0.42, "asymmetry": 0.14, "Vzz_axis": "along c"}}}, "structure": {"cell": {"a": 5.727, "c": 9.893}, "sites": [["Y", "8j", 0.1996, 0.1996, 0.3425], ["W", "4f", 0.1778, 0.1778, 0], ["C", "4c", 0, 0.5, 0], ["C", "4e", 0, 0, 0.1526]], "relaxed_in": "r²SCAN", "starting_structure": "a guess, made by putting other elements into another crystal's structure, and relaxing or resizing it with learned potentials"}, "ground_state": {"method": "r²SCAN", "program": "dft", "energy_above_hull_meV_per_atom": 0, "magnetic_order": "none"}, "notes_on_the_results": {"notes": ["By Löwdin's projections, C1's p orbital along the axis of Vzz holds 1.26 electrons, and the two across it 1.08 each on average; C2's p orbital along the axis of Vzz holds 1.14 electrons, and the two across it 1.12 each on average. These counts move charge from anions to cations, so they compare only between sites with like neighbours, and to about 0.03 electron. In our tests an imbalance of under 0.2 electron followed the gradient poorly.", "At Y and W, a coarser mesh of k-points may change the gradient by up to a quarter, or by 0.04 × 10²¹ V/m² where it is small."]}, "run_times": {"this_property": ["r²SCAN single point with electric field gradients, 2 runs (20 atoms): 11 s (294 k-points) and 15 s (576 k-points) on 16 vCPUs (AMD EPYC).", "r²SCAN single point (20 atoms, 294 k-points): 15 s on 16 vCPUs (AMD EPYC).", "Together these used 11 vCPU-minutes."]}}